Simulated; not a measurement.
{"title": "F dissolved in Ta, between its sites and at its vacancies", "series": ["F in elemental metals, at vacancies", "F in elemental metals, between the sites", "Light impurities in Ta, at vacancies", "Light impurities in Ta, between the sites"], "method": "Plane-wave PAW DFT in VASP 6.6.1, in a neutral periodic cell of the ideal crystal, of fixed size, with no spin–orbit coupling. The supercells have no spin, though PBEsol tested the guest's main structures for a moment. The learned potentials PET-OMat-S 1.0 and PET-MAD-S 1.6 proposed structures and shaped the optimiser's steps, and give none of the values. r²SCAN relaxed them with quicker settings: a coarse 2×2×2 k-mesh, a smearing of 0.2 eV, a cutoff of 400 eV, and softer PAW datasets, some with fewer semicore shells. Those also gave the guest's force constants, by central differences with the host held still. Its final energies are single points at 500 eV, with the recommended or harder datasets, on a 4×4×4 mesh in the coarse mesh's density (Harris's energy), extrapolated from a smearing of 0.1 eV to none. For those each structure was given any symmetry that it had within 0.1 Å, and stretched to those datasets' lattice, which was relaxed at 800 eV. r²SCAN+rVV10, PBEsol and RPBE gave single points at those structures on the coarse mesh, stretched to each one's own lattice (for r²SCAN+rVV10 only to first order, by the pressure), and take r²SCAN's correction for the mesh and its force constants. Each relaxed its own gases and elements.", "search": "Each potential relaxed the guest from starts all over the crystal and within 2.8 Å of each vacancy, and shook the lowest forms. r²SCAN screened the unlike low ones by single points, and relaxed the likeliest. A lower form can be missed, and the guest meets no other defect or guest. Twenty random cases were searched again, harder and from another seed but with the same potentials. They gave no lower interstitial, and one trap that was 0.04 eV lower. ", "definitions": "A solution energy is that of putting one guest atom in the crystal, in the lowest form found, and is positive where that costs energy. It's static unless it has the zero-point energies, of the guest and the gas alone. At a vacancy the guest may take the empty site or lie beside it, and the removed atom joins the host. A binding energy is that gained when an interstitial guest meets a vacancy that is already there. A solubility is the guests per host atom in equilibrium with 1 bar of each named gas, for an ideal gas and guests that don't meet. Above about −2 it only says how far the guest's activity must fall for the solution to be dilute, and any compound that the guest forms with the host would cap it. Values at a temperature count the guest's own harmonic vibrations and its equivalent places, but not the host's vibrations, expansion, melting or changes of phase, which can be worth a decade or two. A relaxation volume is the defect's swelling of the crystal at a fixed shape: the rise in the cell's pressure times its volume, over the bulk modulus for an even scaling of the perfect crystal. A free crystal's can differ much where the crystal is anisotropic or its atoms shift under pressure, and a small one even in sign. The strain energy is roughly what the even swelling would release, and hasn't been taken off.", "known_errors": "We found no sound measurement for this sort of guest and host, so these values are unchecked. In tests, a still finer mesh moved solution and binding energies by up to 0.07 eV (6%) in eight cases, harder datasets at 600 eV by up to 0.04 eV (1%) in six, and a self-consistent density moved five solution energies by up to 0.03 eV (1%). Seventeen metals' vacancies were within 3% of a second program's. The fine mesh's own correction can be 0.6 eV (20 to 60%), so the other methods, which borrow it, aren't wholly independent. The cell's size wasn't tested. Relaxation volumes come from the coarse mesh, and were up to 12% off for five interstitials, and probably about 20% for copper's vacancy, though one doubtful test gave 50%.", "host": {"name": "Ta", "structure": "body-centred cubic", "space_group": "Im-3m (229)", "r²SCAN lattice constants, Å": [3.308, 3.308, 3.308], "r²SCAN bulk modulus, under a uniform stretch with no relaxation, GPa": 202, "supercell": "108 sites, about 14 Å or more from their images"}, "forms": {"as an interstitial": {"solution energy, eV": {"from F₂ gas": {"static": {"r²SCAN": -1.86, "r²SCAN+rVV10": -1.94, "PBEsol": -1.27, "RPBE": -1.0}, "with zero-point energies": {"r²SCAN": -1.84, "r²SCAN+rVV10": -1.92, "PBEsol": -1.24, "RPBE": -0.97}}, "from HF, leaving H₂": {"static": {"r²SCAN": 0.96, "r²SCAN+rVV10": 0.88, "PBEsol": 1.53, "RPBE": 1.7}, "with zero-point energies": {"r²SCAN": 0.91, "r²SCAN+rVV10": 0.82, "PBEsol": 1.48, "RPBE": 1.65}}}, "agreement": "r²SCAN, r²SCAN+rVV10, PBEsol and RPBE put the static solution energy from F₂ gas from -1.94 to -1.00 eV, a spread of 51% of r²SCAN's value.", "log₁₀ of the solubility in this form": {"under F₂": {"100 °C": {"r²SCAN": 21.2, "r²SCAN+rVV10": 22.3, "PBEsol": 13.2, "RPBE": 9.5}, "400 °C": {"r²SCAN": 10.2, "r²SCAN+rVV10": 10.8, "PBEsol": 5.8, "RPBE": 3.7}, "800 °C": {"r²SCAN": 5.2, "r²SCAN+rVV10": 5.5, "PBEsol": 2.4, "RPBE": 1.1}}, "under HF and H₂": {"100 °C": {"r²SCAN": -16.2, "r²SCAN+rVV10": -15.1, "PBEsol": -23.9, "RPBE": -26.2}, "400 °C": {"r²SCAN": -10.7, "r²SCAN+rVV10": -10.1, "PBEsol": -15.0, "RPBE": -16.2}, "800 °C": {"r²SCAN": -8.1, "r²SCAN+rVV10": -7.7, "PBEsol": -10.7, "RPBE": -11.5}}}, "r²SCAN's lowest form": {"form": "The guest lies 1.65 Å from the nearest site, which is one of Ta.", "guest's nearest atoms' distances, Å": {"Ta": [2.07, 2.07, 2.4, 2.4, 2.4, 2.4]}, "guest's Bader charge, e": -0.87, "guest's Bader volume, Å³": 8.2, "quanta of the guest's vibrations, meV": [23, 23, 70], "relaxation volume, Å³": 9.5, "strain energy of the fixed cell, eV": 0.03, "atoms around the guest (x y z from it, Å)": "Ta -2.07 0.00 0.00; Ta 2.07 0.00 0.00; Ta 0.00 -1.70 -1.70; Ta 0.00 1.70 -1.70; Ta 0.00 -1.70 1.70; Ta 0.00 1.70 1.70; Ta 1.67 0.00 -3.30; Ta 1.67 -3.30 0.00"}}, "at a vacancy": {"lone vacancy's formation energy, eV": {"r²SCAN": 3.07, "r²SCAN+rVV10": 3.19, "PBEsol": 3.2, "RPBE": 2.88}, "solution energy, with the making of the vacancy, eV": {"from F₂ gas": {"static": {"r²SCAN": -0.66, "r²SCAN+rVV10": -0.66, "PBEsol": -0.2, "RPBE": -0.08}, "with zero-point energies": {"r²SCAN": -0.65, "r²SCAN+rVV10": -0.65, "PBEsol": -0.19, "RPBE": -0.06}}, "from HF, leaving H₂": {"static": {"r²SCAN": 2.16, "r²SCAN+rVV10": 2.16, "PBEsol": 2.6, "RPBE": 2.62}, "with zero-point energies": {"r²SCAN": 2.09, "r²SCAN+rVV10": 2.09, "PBEsol": 2.53, "RPBE": 2.56}}}, "binding energy, eV": {"static": {"r²SCAN": 1.87, "r²SCAN+rVV10": 1.91, "PBEsol": 2.13, "RPBE": 1.96}, "with zero-point energies": {"r²SCAN": 1.88, "r²SCAN+rVV10": 1.92, "PBEsol": 2.15, "RPBE": 1.97}}, "agreement": "r²SCAN, r²SCAN+rVV10, PBEsol and RPBE put the static binding energy from 1.87 to 2.13 eV, a spread of 14% of r²SCAN's value.", "log₁₀ of the vacancies per host atom that would trap half of the guests": {"100 °C": {"r²SCAN": -25.7, "r²SCAN+rVV10": -26.2, "PBEsol": -29.3, "RPBE": -26.9}, "400 °C": {"r²SCAN": -14.4, "r²SCAN+rVV10": -14.7, "PBEsol": -16.4, "RPBE": -15.1}, "800 °C": {"r²SCAN": -9.2, "r²SCAN+rVV10": -9.4, "PBEsol": -10.4, "RPBE": -9.6}}, "log₁₀ of the solubility in this form, with vacancies in equilibrium": {"under F₂": {"100 °C": {"r²SCAN": 5.5, "r²SCAN+rVV10": 5.5, "PBEsol": -0.7, "RPBE": -2.5}, "400 °C": {"r²SCAN": 1.7, "r²SCAN+rVV10": 1.7, "PBEsol": -1.8, "RPBE": -2.8}, "800 °C": {"r²SCAN": -0.1, "r²SCAN+rVV10": -0.1, "PBEsol": -2.2, "RPBE": -2.8}}, "under HF and H₂": {"100 °C": {"r²SCAN": -31.9, "r²SCAN+rVV10": -31.8, "PBEsol": -37.8, "RPBE": -38.2}, "400 °C": {"r²SCAN": -19.2, "r²SCAN+rVV10": -19.2, "PBEsol": -22.5, "RPBE": -22.7}, "800 °C": {"r²SCAN": -13.3, "r²SCAN+rVV10": -13.2, "PBEsol": -15.3, "RPBE": -15.4}}}, "in r²SCAN": {"form": "The guest lies 1.31 Å from the nearest site, which is one of Ta. Site with no atom of its own within 0.7 Å: Ta (1.3 Å from the guest).", "guest's nearest atoms' distances, Å": {"Ta": [2.23, 2.34, 2.34, 2.34, 2.34]}, "guest's Bader charge, e": -0.84, "guest's Bader volume, Å³": 9.7, "quanta of the guest's vibrations, meV": [26, 26, 40], "relaxation volume, Å³": -3.7, "strain energy of the fixed cell, eV": 0.0, "atoms around the guest (x y z from it, Å)": "Ta 0.00 -2.23 0.00; Ta 1.64 -0.32 1.64; Ta -1.64 -0.32 -1.64; Ta 1.64 -0.32 -1.64; Ta -1.64 -0.32 1.64; Ta 3.38 1.31 0.00; Ta 0.00 1.31 3.38; Ta 0.00 1.31 -3.38"}}}, "run_times": ["a perfect crystal, relaxed in r²SCAN in VASP, 3 runs (1 atoms): 37 to 83 s each on 32 vCPUs (AMD EPYC, Intel Xeon).", "a perfect crystal, relaxed in PBEsol in VASP, 2 runs (1 atoms): 37 to 65 s each on 32 vCPUs (AMD EPYC, Intel Xeon).", "a perfect crystal, relaxed in RPBE in VASP, 2 runs (1 atoms): 53 to 56 s each on 32 vCPUs (AMD EPYC).", "a perfect crystal, relaxed in r²SCAN+rVV10 in VASP, 2 runs (1 atoms): 51 to 73 s each on 32 vCPUs (AMD EPYC).", "a reference gas, relaxed in r²SCAN in VASP, with its vibrations, 3 runs (2 atoms): 197 to 355 s each on 16 vCPUs (AMD EPYC, Intel Xeon).", "a reference gas, relaxed in PBEsol in VASP, with its vibrations, 3 runs (2 atoms): 142 to 195 s each on 16 vCPUs (AMD EPYC, Intel Xeon).", "a reference gas, relaxed in RPBE in VASP, with its vibrations, 3 runs (2 atoms): 90 to 153 s each on 16 vCPUs (AMD EPYC).", "a reference gas, relaxed in r²SCAN+rVV10 in VASP, with its vibrations, 3 runs (2 atoms): 550 to 829 s each on 16 vCPUs (AMD EPYC).", "single points in r²SCAN and r²SCAN+rVV10 in VASP, with Bader charges by critic2, and r²SCAN's levels on the fine mesh, 5 runs (107 to 109 atoms): 4,121 to 6,452 s each on 32 vCPUs (AMD EPYC, Intel Xeon).", "a PBEsol single point in VASP, on the coarse mesh, 5 runs (107 to 109 atoms): 1,146 to 1,679 s each on 16 vCPUs (AMD EPYC).", "a RPBE single point in VASP, on the coarse mesh, 5 runs (107 to 109 atoms): 1,387 to 2,620 s each on 16 vCPUs (AMD EPYC, Intel Xeon).", "a search for forms and paths with the learned potential PET-OMat-S 1.0, which only proposes structures (109 atoms): 221 s on 8 vCPUs (AMD EPYC).", "a search for forms and paths with the learned potential PET-MAD-S 1.6, which only proposes structures (109 atoms): 619 s on 8 vCPUs (AMD EPYC).", "the choice of the next runs, with any further paths from the learned potential PET-OMat-S 1.0, 3 runs: 2 to 3 s each on 4 vCPUs (AMD EPYC, Intel Xeon).", "a r²SCAN single point in VASP, to screen a proposed structure, 6 runs (107 to 109 atoms): 1,441 to 2,626 s each on 16 vCPUs (AMD EPYC, Intel Xeon).", "a r²SCAN relaxation in VASP, with the guest's force constants, 3 runs (108 to 109 atoms): 4,579 to 7,104 s each on 32 vCPUs (AMD EPYC, Intel Xeon).", "a r²SCAN search for a saddle in VASP, with the guest's force constants and a descent to its ends (109 atoms): 9,378 s on 32 vCPUs (Intel Xeon).", "PBEsol single points in VASP, with and without spin, 3 runs (108 to 109 atoms): 2,472 to 5,917 s each on 16 vCPUs (AMD EPYC, Intel Xeon).", "a search for single sites' forms with the learned potential PET-MAD-S 1.6, which only proposes structures (107 atoms): 177 s on 4 vCPUs (AMD EPYC).", "a search for single sites' forms with the learned potential PET-OMat-S 1.0, which only proposes structures (107 atoms): 128 s on 4 vCPUs (AMD EPYC).", "a r²SCAN relaxation in VASP (107 atoms): 2,723 s on 32 vCPUs (AMD EPYC).", "a search for the guest's forms at a vacancy with the learned potential PET-OMat-S 1.0, which only proposes structures (108 atoms): 177 s on 8 vCPUs (Intel Xeon).", "a search for the guest's forms at a vacancy with the learned potential PET-MAD-S 1.6, which only proposes structures (108 atoms): 267 s on 8 vCPUs (Intel Xeon)."]}